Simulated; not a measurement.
{"series": "Ordered monolayers: R–SH → RS* + ½ H₂; bare RuAl(110); 2.66 molecules per nm²", "what_changes": "the tail", "about": "These values are gathered from the members' own records, and the series may have further members that aren't given here. A pair of members is compared in the methods that have both. The methods disagree on it if two put it in opposite orders, each by more than any stated margin, and it's otherwise too close to tell if one is within that margin. Signs are counted likewise. A percentage is null where the mean size is within the margin. Agreement between methods doesn't show that they're right.", "quantities": [{"quantity": "the energy of the equation, per molecule, in eV", "methods_and_checks": ["Plane-wave PAW DFT in VASP 6.6.1, at 0 K with no vibrations. rev-vdW-DF2 relaxed the structures, and r²SCAN+rVV10, optB88-vdW and BEEF-vdW are single points on those. These calculations missed our marks against measured monolayers, as their changes of work function are off by 69 to 87%, mostly too negative, and their energies are unchecked. A second, harder search of 55 random layers found a packing over 0.1 eV lower for 3 of them, by up to 0.3 eV (16%). It moved their changes of work function, which depend strongly on the packing, by about 0.14 eV (12%) on average, and by up to 1.6 eV."], "members": [{"member": "R = 1H,1H,2H,2H-perfluorohexyl", "rev-vdW-DF2": -2.61, "r²SCAN+rVV10": -2.8, "optB88-vdW": -2.78, "BEEF-vdW": -2.3}, {"member": "R = pentafluorophenyl", "note": "A ring has leant over, and binds the metal through its own carbons, so its values are unlike an upright layer's, which in BEEF-vdW is often the lower. Another packing fell 1.14 eV a molecule lower in rev-vdW-DF2, as its C–F bond parted, so this layer may not last.", "rev-vdW-DF2": -2.53, "r²SCAN+rVV10": -2.76, "optB88-vdW": -2.47, "BEEF-vdW": -1.79}], "agreement": {"margin": 0.1, "all methods": {"on_each_member's_sign": {"agree": 2, "disagree": 0}, "on_each_pair's_order": {"agree": 0, "disagree": 0, "too_close_to_tell": 1}}, "r²SCAN+rVV10 against rev-vdW-DF2": {"on_each_member's_sign": {"agree": 2, "disagree": 0}, "on_each_pair's_order": {"agree": 0, "disagree": 0, "too_close_to_tell": 1}, "mean_difference": -0.21, "mean_absolute_difference_as_percent_of_the_mean_size": 8.2, "mean_absolute_difference_in_changes_between_members_as_percent_of_their_mean_size": null}, "optB88-vdW against rev-vdW-DF2": {"on_each_member's_sign": {"agree": 2, "disagree": 0}, "on_each_pair's_order": {"agree": 0, "disagree": 0, "too_close_to_tell": 1}, "mean_difference": -0.055, "mean_absolute_difference_as_percent_of_the_mean_size": 4.5, "mean_absolute_difference_in_changes_between_members_as_percent_of_their_mean_size": null}, "BEEF-vdW against rev-vdW-DF2": {"on_each_member's_sign": {"agree": 2, "disagree": 0}, "on_each_pair's_order": {"agree": 0, "disagree": 0, "too_close_to_tell": 1}, "mean_difference": 0.525, "mean_absolute_difference_as_percent_of_the_mean_size": 20.4, "mean_absolute_difference_in_changes_between_members_as_percent_of_their_mean_size": null}}}, {"quantity": "the change of work function, in eV", "methods_and_checks": ["Plane-wave PAW DFT in VASP 6.6.1, at 0 K with no vibrations. rev-vdW-DF2 relaxed the structures, and r²SCAN+rVV10, optB88-vdW and BEEF-vdW are single points on those. These calculations missed our marks against measured monolayers, as their changes of work function are off by 69 to 87%, mostly too negative, and their energies are unchecked. A second, harder search of 55 random layers found a packing over 0.1 eV lower for 3 of them, by up to 0.3 eV (16%). It moved their changes of work function, which depend strongly on the packing, by about 0.14 eV (12%) on average, and by up to 1.6 eV."], "members": [{"member": "R = 1H,1H,2H,2H-perfluorohexyl", "rev-vdW-DF2": 0.09, "r²SCAN+rVV10": 0.08, "optB88-vdW": 0.12, "BEEF-vdW": 0.19}, {"member": "R = pentafluorophenyl", "note": "A ring has leant over, and binds the metal through its own carbons, so its values are unlike an upright layer's, which in BEEF-vdW is often the lower. Another packing fell 1.14 eV a molecule lower in rev-vdW-DF2, as its C–F bond parted, so this layer may not last.", "rev-vdW-DF2": 0.49, "r²SCAN+rVV10": 0.47, "optB88-vdW": 0.56, "BEEF-vdW": 0.65}], "agreement": {"margin": 0.3, "all methods": {"on_each_member's_sign": {"agree": 1, "disagree": 0, "too_close_to_tell": 1}, "on_each_pair's_order": {"agree": 1, "disagree": 0}}, "r²SCAN+rVV10 against rev-vdW-DF2": {"on_each_member's_sign": {"agree": 1, "disagree": 0, "too_close_to_tell": 1}, "on_each_pair's_order": {"agree": 1, "disagree": 0}, "mean_difference": -0.015, "mean_absolute_difference_as_percent_of_the_mean_size": null, "mean_absolute_difference_in_changes_between_members_as_percent_of_their_mean_size": 2.5}, "optB88-vdW against rev-vdW-DF2": {"on_each_member's_sign": {"agree": 1, "disagree": 0, "too_close_to_tell": 1}, "on_each_pair's_order": {"agree": 1, "disagree": 0}, "mean_difference": 0.05, "mean_absolute_difference_as_percent_of_the_mean_size": null, "mean_absolute_difference_in_changes_between_members_as_percent_of_their_mean_size": 10.0}, "BEEF-vdW against rev-vdW-DF2": {"on_each_member's_sign": {"agree": 1, "disagree": 0, "too_close_to_tell": 1}, "on_each_pair's_order": {"agree": 1, "disagree": 0}, "mean_difference": 0.13, "mean_absolute_difference_as_percent_of_the_mean_size": null, "mean_absolute_difference_in_changes_between_members_as_percent_of_their_mean_size": 15.0}}}]}